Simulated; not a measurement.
{"formula": "Ce6Pa4O19", "space_group": "Cm", "property": "plasma frequency and Fermi velocity", "method": {"name": "r²SCAN", "program": "The DFT code and BoltzTraP2 26.3.1", "known_error": "In our tests on 28 metals, its plasma frequencies missed the measured ones by 13% in the median and were mostly too high, most of all in the magnets Fe and FeSn, at 1.7 and 2.6 times the measured."}, "notes": ["BoltzTraP2 interpolated the bands from 453 irreducible k-points. The sums over the Fermi surface are at 300 K, without spin–orbit coupling. The plasma frequency is Drude's, unscreened. All electrons are taken to have one mean free path λ, which isn't calculated. Correlations that make electrons heavier are left out.", "In reality an actinide's 5f bands are much changed by spin–orbit coupling and by correlation, which are left out, so these figures are only a rough guide wherever those bands reach the Fermi level.", "These are the figures of the magnetic order that is given, and can change much with that order.", "Where Ce's 4f states lie at the Fermi level, their correlation can make the real velocity and plasma frequency far lower.", "The remaining notes are on the crystal's structure and ground state.", "Few compounds of Pa have been made, so a missing competing phase is likelier than usual.", "r²SCAN leaves the 4f electron of trivalent Ce at the Fermi level, which can make an insulator a metal. A partly filled 4f shell has several states in r²SCAN, and a calculation can end in one that is up to 0.1 eV per atom above the lowest.", "Without a U, r²SCAN can turn an insulating oxide or halide with moments into a metal.", "r²SCAN can give a metal moments that are too large, or that the real one lacks, and can choose the wrong order."], "caution": "Some of these results are doubtful; see the notes after them.", "structure": {"cell": {"a": 6.768, "b": 19.317, "c": 6.756, "beta": 108.64}, "sites": [["Ce", "2a", 0, 0, 0], ["Ce", "2a", 0.4711, 0, 0.4718], ["Ce", "4b", 0.4711, 0.1079, 0.0002], ["Ce", "4b", 0.4736, 0.4015, 0.4965], ["Pa", "4b", 0.471, 0.3021, 0.9968], ["Pa", "4b", 0.4743, 0.1995, 0.4991], ["O", "2a", 0.102, 0, 0.3702], ["O", "2a", 0.3717, 0, 0.0985], ["O", "2a", 0.8347, 0, 0.6359], ["O", "4b", 0.0936, 0.3893, 0.3721], ["O", "4b", 0.0992, 0.1107, 0.8769], ["O", "4b", 0.1018, 0.2915, 0.8677], ["O", "4b", 0.104, 0.2021, 0.3678], ["O", "4b", 0.3387, 0.2943, 0.6268], ["O", "4b", 0.3437, 0.3959, 0.1003], ["O", "4b", 0.3459, 0.2073, 0.1302], ["O", "4b", 0.3704, 0.105, 0.6269]], "relaxed_in": "r²SCAN", "starting_structure": "a guess, made by putting other elements into another crystal's structure, and relaxing or resizing it with learned potentials"}, "values": {"plasma_frequency_eV": 0.33, "rms_fermi_velocity_1e5_m_per_s": 0.38, "resistivity_times_mean_free_path_1e-16_ohm_m2": 247, "lowest_plasma_frequency_eV": 0.12, "highest_plasma_frequency_eV": 0.47, "resistivity_times_mean_free_path_along_best_axis_1e-16_ohm_m2": 142, "resistivity_times_mean_free_path_along_worst_axis_1e-16_ohm_m2": 788, "spin_polarisation_of_current_percent": 95}, "ground_state": {"method": "r²SCAN", "program": "dft", "energy_above_hull_meV_per_atom": 32, "magnetic_order": "ferromagnetic", "kind_of_order_is_decided_in_this_method": false}, "notes_on_the_results": {"notes": ["The plasma frequency is 0.47 eV along [101], 0.30 along [10−1] and 0.12 along b, with a root mean square of 0.33.", "The resistivity times λ is 142 × 10⁻¹⁶ Ω m² at 5° from [101], 261 at 5° from [10−1] and 788 along b, with a harmonic mean of 247.", "The mean plasma frequency is 0.32 eV for the majority spin and 0.05 eV for the minority spin, which add in squares. In these sums the two spins have 0.40 and 0.00 states per eV and atom. With one relaxation time, the current's spin polarisation is 95%, in favour of the majority spin.", "A plasma frequency under 0.2 eV may be mostly the k-mesh's noise.", "The remaining notes are on the crystal's structure and ground state.", "The magnetic order is undecided, since the lowest states are too close to rank with confidence.", "Spin–orbit coupling takes the ground state's density of states at the Fermi level from 0.55 to 0.70 per eV per atom. So large a change may come from a sharp peak, and is then unreliable."]}, "run_times": {"this_property": ["r²SCAN single point with band energies, 5 runs (29 atoms, 256 k-points, spin-polarised): from 2.9 min (bands at 69 k-points) to 5.5 min (bands at 453 k-points) on 16 vCPUs (AMD EPYC), summing to 22 min.", "BoltzTraP2, band interpolation and Boltzmann transport, 3 runs (29 atoms, 23 bands): from 4 s (69 irreducible k-points) to 6 s (453 irreducible k-points) on 4 vCPUs (AMD EPYC), summing to 15 s.", "Together these used 6.0 vCPU-hours."]}}